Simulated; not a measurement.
{"formula": "Co3Be2Ge", "space_group": "P-3m1", "property": "plasma frequency and Fermi velocity", "method": {"name": "r²SCAN", "program": "The DFT code and BoltzTraP2 26.3.1", "known_error": "In our tests on 28 metals, its plasma frequencies missed the measured ones by 13% in the median and were mostly too high, most of all in the magnets Fe and FeSn, at 1.7 and 2.6 times the measured."}, "notes": ["BoltzTraP2 interpolated the bands from 394 irreducible k-points. The sums over the Fermi surface are at 300 K, without spin–orbit coupling. The plasma frequency is Drude's, unscreened. All electrons are taken to have one mean free path λ, which isn't calculated. Correlations that make electrons heavier are left out."], "values": {"plasma_frequency_eV": 5.1, "rms_fermi_velocity_1e5_m_per_s": 6.09, "resistivity_times_mean_free_path_1e-16_ohm_m2": 12.0, "lowest_plasma_frequency_eV": 4.99, "highest_plasma_frequency_eV": 5.16, "resistivity_times_mean_free_path_along_best_axis_1e-16_ohm_m2": 11.9, "resistivity_times_mean_free_path_along_worst_axis_1e-16_ohm_m2": 12.2}, "structure": {"cell": {"a": 3.773, "c": 4.656}, "sites": [["Co", "1a", 0, 0, 0], ["Co", "2d", "1/3", "2/3", 0.3265], ["Be", "2d", "1/3", "2/3", 0.852], ["Ge", "1b", 0, 0, 0.5]], "relaxed_in": "r²SCAN", "starting_structure": "a guess, made by putting other elements into another crystal's structure, and relaxing or resizing it with learned potentials"}, "ground_state": {"method": "r²SCAN", "program": "dft", "energy_above_hull_meV_per_atom": 0, "magnetic_order": "none"}, "notes_on_the_results": {"notes": ["The plasma frequency is 5.16 eV in the ab plane and 4.99 along c, with a root mean square of 5.10. On their own k-mesh, these sums have 0.26 states per eV and atom at the Fermi level.", "The resistivity times λ is 11.9 × 10⁻¹⁶ Ω m² in the ab plane and 12.2 along c, with a harmonic mean of 12.0."]}, "run_times": {"this_property": ["r²SCAN single point with band energies, 3 runs (6 atoms, 972 k-points): from 11 s (bands at 131 k-points) to 18 s (bands at 394 k-points) on 4 vCPUs (Intel Xeon), summing to 46 s.", "BoltzTraP2, band interpolation and Boltzmann transport, 2 runs (6 atoms, 4 bands): 12 s (131 irreducible k-points) and 12 s (394 irreducible k-points) on 4 vCPUs (AMD EPYC).", "Together these used 4.7 vCPU-minutes."]}}